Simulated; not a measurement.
{"formula": "PaCmO4", "space_group": "R-3m", "property": "effective masses", "method": {"name": "r²SCAN without spin–orbit coupling or phonons, as the bare bands' conductivity masses, averaged over each edge's carriers at 300 K", "program": "The DFT code and BoltzTraP2 26.3.1"}, "notes": ["A carrier's mass is the harmonic mean over directions.", "The distance to the next band is the least at one k-point, among the states within 0.1 eV of the edge.", "The masses are averaged over magnetic domains.", "The moments are held in their order, which a real crystal may have lost at 300 K. Another order, even of nearly the same energy, can halve or double a heavy mass.", "The magnetic cell is 4 times as large as the crystal's primitive cell. That folds the bands, so the next band can be the same one, brought from another wavevector.", "In reality an actinide's 5f bands are much changed by spin–orbit coupling and by correlation, which are left out, so the figures for any edge that is made of them are only a rough guide.", "The remaining notes are on the crystal's structure and ground state.", "Nearly all the compounds of Cm from which the hull is built are copies of like elements' compounds, so a missing competing phase is likelier than usual.", "Few compounds of Pa have been made, so a missing competing phase is likelier than usual.", "The gap in r²SCAN is typically 20 to 30% too narrow, by our tests.", "With spin–orbit coupling a gap in r²SCAN is usually too narrow, so it needn't be nearer the real one than the gap without.", "r²SCAN can choose the wrong magnetic order, or give one to a crystal that really has none."], "caution": "Some of these results are doubtful; see the notes after them.", "values": {"electron_mass_mₑ": 4.2, "electron_masses_by_direction_mₑ": {"in the ab plane": 3.4, "along c": 7.6}, "electron_density_of_states_mass_mₑ": 7.7, "effective_density_of_conduction_states_at_300_K_per_cm3": 5.4e+20, "distance_to_the_next_conduction_band_of_its_spin_eV": 0.0, "hole_mass_mₑ": 11, "hole_masses_by_direction_mₑ": {"in the ab plane": 8.5, "along c": 32}, "hole_density_of_states_mass_mₑ": 12, "effective_density_of_valence_states_at_300_K_per_cm3": 1e+21, "distance_to_the_next_valence_band_of_its_spin_eV": 0.07}, "structure": {"cell": {"a": 3.895, "c": 18.668}, "sites": [["Pa", "3a", 0, 0, 0], ["Cm", "3b", 0, 0, 0.5], ["O", "6c", 0, 0, 0.1166], ["O", "6c", 0, 0, 0.3672]], "relaxed_in": "r²SCAN", "starting_structure": "a guess, made by putting other elements into another crystal's structure, with its cell estimated from like compounds, by learned potentials and a fit to DFT's volumes"}, "ground_state": {"method": "r²SCAN", "program": "dft", "energy_above_hull_meV_per_atom": 0, "magnetic_order": "antiferromagnetic"}, "notes_on_the_results": {"notes": ["The gap of these bands, 2.30 eV, is well under HSE06's, 3.96, so their edges may be other states than the real ones, or have other shapes."], "on_the_method": {"known_error": "We have no test on magnets or on bands as narrow as its electrons' and holes', whose masses depend strongly on the functional, and whose real carriers often hop as small polarons."}}, "run_times": {"this_property": ["r²SCAN single point with band energies, 6 runs (24 atoms, 128 k-points, spin-polarised): from 52 s (bands at 1 k-point) to 3.3 min (bands at 320 k-points) on 16 vCPUs (Intel Xeon), summing to 12 min.", "BoltzTraP2, band interpolation and Boltzmann transport (24 atoms, 20 bands, 586 irreducible k-points): 7 s on 4 vCPUs (AMD EPYC).", "Together these used 3.3 vCPU-hours."]}}